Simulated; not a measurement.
{"material": "P-3m1 SrZn₂As₂(0001) on F-43m BN(110)", "family": "junctions of semiconductors and insulators", "design": {"substrate": "BN F-43m", "film": "SrZn2As2", "fit": 1}, "method": "One abrupt interface between two stoichiometric slabs in vacuum, at 0 K, with the film strained to the substrate. Indices are on the axes of each space group's standard setting. Each crystal was relaxed beforehand in r²SCAN+rVV10 in VASP. The learned potential PET-MAD ranked its faces and endings, and with D3 chose the arrangement, and but for magnetic metals and some other magnets set the film's thinning and inner displacements and each slab's far face, which DFT holds as they are. r²SCAN+rVV10 in our DFT code (PAW, 480 eV, dipole correction) relaxed up to 6 Å on each side of the interface, and the same atoms of each slab alone, for up to three pairs of endings. The values are those of the pair with the highest work of separation less the cost of its two cuts, which is the potential's less what the bare slabs gain in DFT. Band edges are those of the unstrained bulk crystals in HSE06, plus any spin–orbit shift from r²SCAN in VASP, lined up by the atoms' potentials in each slab's middle, and followed to the interface along any field there.", "check_against_measurements": {"summary": "The valence offsets were compared with published measurements on 103 pairs, whatever face was measured, and the conduction offsets on 40, many of them derived from measured gaps. They were 0.91 and 0.93 eV off (root mean square). Half of the valence offsets were within 0.38 eV, but 19 missed by over 1 eV, and the worst by 3.9 eV. Sorted afterwards, those with a face that is said to be made neutral by a partly filled plane, or with a warning of a field, did no better than predicting no change, and those with a gap of over 6 eV were about 1.2 eV off. The work and the dipole are unchecked. About a fifth of the library was added after this comparison: most of its magnets, ordered alloys and semimetals, every crystal of over 24 atoms, and those with Pr, Nd or a noble gas.", "properties": {"valence offset": {"bar": "missed, with a mean error in a change of 0.92 eV, against a bar of 0.35 and 1.76 for predicting no change", "least_change_taken_as_resolved": "0.95 eV"}, "conduction offset": {"bar": "missed, with a mean error in a change of 0.70 eV, against a bar of 0.35 and 1.42 for predicting no change", "least_change_taken_as_resolved": "0.95 eV"}}}, "known_limit": "Our DFT code often warns that a k-mesh, which is shifted off Γ, lacks the crystal's symmetry. For 107 bulk crystals with that warning, the HSE06 gaps were within 0.1 eV of VASP's. Its effect on the slabs is untested.", "warnings": ["Nothing tests how far the two crystals would react in time, or whether this interface could be grown. Other faces, endings or oxygen contents can give very different values."], "substrate": {"formula": "BN", "space_group": "F-43m", "lattice_lengths_A": [3.611, 3.611, 3.611], "face": "(110)", "cells_in_the_ending": 1, "outer_planes_before_relaxing": "BN, BN at 1.3 Å, BN at 2.6 Å", "on_the_relaxed_bare_face": "each element's outermost atom lies at a depth of 0.0 Å for N and 0.2 Å for B", "hse06_gap_eV": 5.79, "r2scan_rvv10_gap_without_spin_orbit_coupling_eV": 4.96, "spin_orbit_coupling_included": false, "bare_ionisation_energy_eV": 7.95, "bare_electron_affinity_eV": 2.16}, "film": {"formula": "SrZn2As2", "space_group": "P-3m1", "lattice_lengths_A": [4.202, 4.202, 7.247], "face": "(0001)", "cells_in_the_ending": 1, "outer_planes_before_relaxing": "Zn, As at 0.7 Å, Sr at 2.7 Å", "on_the_relaxed_bare_face": "each element's outermost atom lies at a depth of 0.0 Å for Zn, 0.4 Å for As and 2.5 Å for Sr", "note": "The lattice lengths are the unstrained crystal's, and the bare levels the strained film's.", "hse06_gap_eV": 1.09, "r2scan_rvv10_gap_without_spin_orbit_coupling_eV": 0.73, "spin_orbit_coupling_included": true, "bare_ionisation_energy_eV": 4.67, "bare_electron_affinity_eV": 3.58}, "fit": "5 cells of SrZn₂As₂(0001) on 8 of BN(110), with [1-100] along [001], in 73.7 Å² and 276 atoms; the film is strained by −0.8% and −2.8% in the plane and +1.2% along its normal", "values": {"valence_offset_eV": 3.43, "conduction_offset_eV": -1.27, "work_of_separation_J_per_m2": 0.74, "shortest_distance_across_A": 2.13, "interface_dipole_eV": 0.16, "alignment": "straddling (type I), with the lower conduction edge in SrZn₂As₂ and the higher valence edge in SrZn₂As₂"}, "standard_errors": {}, "definitions": {"valence_offset_eV": "The film's valence edge less the substrate's.", "conduction_offset_eV": "The film's conduction edge less the substrate's.", "work_of_separation_J_per_m2": "The energy to part the interface into two relaxed slabs, with the film still strained.", "shortest_distance_across_A": "The shortest distance between an atom of the substrate and one of the film.", "interface_dipole_eV": "How far joining raises the film's levels against the substrate's, from where a common vacuum level puts them."}, "search": ["the learned potential PET-MAD, with D3's dispersion, relaxed 32 placings, and has a work of separation of 0.77 J/m² for this one", "BN ends, before relaxing and in one cell of its face, in BN, BN at 1.3 Å, BN at 2.6 Å", "SrZn₂As₂ ends, before relaxing and in one cell of its face, in Zn, As at 0.7 Å, Sr at 2.7 Å"], "other_endings": [], "bonding": "shortest distance across 2.13 Å (Zn–N, the film's atom first); contacts within 1.17 times their covalent radii and 0.7 Å of both atoms' shortest: Zn–N 2.7 per nm² at 2.13 Å", "structure": {"cell_A": [[0.0, 7.221, 0.0], [-10.212, -3.611, 0.0], [0.0, 0.0, 56.0]], "symbols": "B N B N B N B N B N B N B N B N B N B N B N B N B N B N B N B N B N B N B N B N B N B N B N B N B N B N B N B N B N B N B N B N B N B N B N B N B N B N B N B N B N B N B N B N B N B N B N B N B N B N B N B N B N B N B N B N B N B N B N B N B N B N B N B N B N B N B N B N B N B N B N B N B N B N B N B N B N B N B N B N B N B N B N B N B N B N B N B N Zn As Sr As Zn Zn As Sr As Zn Zn As Sr As Zn Zn As Sr As Zn Zn As Sr As Zn Zn As Sr As Zn Zn As Sr As Zn Zn As Sr As Zn Zn As Sr As Zn Zn As Sr As Zn Zn As Sr As Zn Zn As Sr As Zn Zn As Sr As Zn Zn As Sr As Zn Zn As Sr As Zn Zn As Sr As Zn Zn As Sr As Zn Zn As Sr As Zn Zn As Sr As Zn Zn As Sr As Zn", "substrate_atoms": 176, "positions_from_the_learned_potential_A": [[-7.66, 3.42, 7.2], [-6.38, 2.76, 6.98], [-6.38, 1.8, 8.2], [-7.66, 0.92, 8.22], [-7.66, -0.0, 9.54], [-6.38, 2.71, 9.53], [-6.38, 1.81, 10.8], [-7.66, 0.9, 10.8], [-7.66, 3.61, 12.07], [-6.38, 2.71, 12.07], [-6.38, 1.81, 13.35], [-7.66, 0.9, 13.35], [-7.66, 0.0, 14.62], [-6.38, 2.71, 14.62], [-6.38, 1.81, 15.9], [-7.66, 0.9, 15.9], [-7.66, -0.0, 17.15], [-6.39, 2.72, 17.18], [-6.39, 1.81, 18.47], [-7.66, 0.92, 18.5], [-7.66, -0.18, 19.51], [-6.39, 2.79, 19.71], [-7.66, -0.19, 7.2], [-6.38, -0.85, 6.98], [-6.38, -1.81, 8.2], [-7.66, -2.69, 8.22], [-7.66, 3.61, 9.54], [-6.38, -0.9, 9.53], [-6.38, -1.81, 10.8], [-7.66, 4.51, 10.8], [-7.66, -0.0, 12.07], [-6.38, -0.9, 12.07], [-6.38, -1.81, 13.35], [-7.66, 4.51, 13.35], [-7.66, 3.61, 14.62], [-6.38, -0.9, 14.62], [-6.38, -1.81, 15.9], [-7.66, -2.71, 15.9], [-7.66, 3.61, 17.15], [-6.38, -0.9, 17.18], [-6.38, -1.8, 18.46], [-7.66, -2.67, 18.48], [-7.66, 3.47, 19.51], [-6.37, -0.85, 19.73], [-5.11, 3.42, 7.2], [-3.83, 2.76, 6.98], [-3.83, 1.8, 8.2], [-5.11, 0.92, 8.22], [-5.11, -0.0, 9.54], [-3.83, 2.71, 9.53], [-3.83, 1.81, 10.8], [-5.11, 0.9, 10.8], [-5.11, 3.61, 12.07], [-3.83, 2.71, 12.07], [-3.83, 1.81, 13.35], [-5.11, 0.9, 13.35], [-5.11, -0.0, 14.62], [-3.83, 2.71, 14.62], [-3.83, 1.81, 15.9], [-5.11, 0.9, 15.9], [-5.11, -0.0, 17.14], [-3.83, 2.71, 17.17], [-3.83, 1.81, 18.46], [-5.11, 0.94, 18.48], [-5.1, -0.14, 19.5], [-3.83, 2.76, 19.73], [-5.11, -0.19, 7.2], [-3.83, -0.85, 6.98], [-3.83, 5.41, 8.2], [-5.11, 4.53, 8.22], [-5.11, 3.61, 9.54], [-3.83, -0.9, 9.53], [-3.83, 5.42, 10.8], [-5.11, 4.51, 10.8], [-5.11, -0.0, 12.07], [-3.83, -0.9, 12.07], [-3.83, 5.42, 13.35], [-5.11, 4.51, 13.35], [-5.11, 3.61, 14.62], [-3.83, -0.9, 14.62], [-3.83, 5.42, 15.9], [-5.11, 4.51, 15.9], [-5.1, 3.61, 17.14], [-3.83, -0.9, 17.17], [-3.83, 5.43, 18.48], [-5.1, 4.54, 18.49], [-5.12, 3.44, 19.51], [-3.83, -0.81, 19.69], [-2.55, 3.42, 7.2], [-1.28, 2.76, 6.98], [-1.28, 1.8, 8.2], [-2.55, 0.92, 8.22], [-2.55, -0.0, 9.54], [-1.28, 2.71, 9.53], [-1.28, 1.81, 10.8], [-2.55, 0.9, 10.8], [-2.55, 3.61, 12.07], [-1.28, 2.71, 12.07], [-1.28, 1.81, 13.35], [-2.55, 0.9, 13.35], [-2.55, -0.0, 14.62], [-1.28, 2.71, 14.62], [-1.28, 1.81, 15.9], [-2.55, 0.9, 15.9], [-2.56, 0.0, 17.15], [-1.28, 2.71, 17.18], [-1.28, 1.82, 18.47], [-2.55, 0.94, 18.48], [-2.56, -0.15, 19.51], [-1.27, 2.8, 19.69], [-2.55, -0.19, 7.2], [-1.28, 6.38, 6.98], [-1.28, 5.41, 8.2], [-2.55, 4.53, 8.22], [-2.55, 3.61, 9.54], [-1.28, 6.32, 9.53], [-1.28, 5.42, 10.8], [-2.55, 4.51, 10.8], [-2.55, -0.0, 12.07], [-1.28, 6.32, 12.07], [-1.28, 5.42, 13.35], [-2.55, 4.51, 13.35], [-2.55, 3.61, 14.62], [-1.28, 6.32, 14.62], [-1.28, 5.42, 15.9], [-2.55, 4.51, 15.9], [-2.55, 3.61, 17.14], [-1.28, 6.33, 17.18], [-1.28, 5.42, 18.46], [-2.56, 4.55, 18.48], [-2.54, 3.46, 19.5], [-1.28, 6.37, 19.73], [-0.0, 3.42, 7.2], [-8.94, -0.85, 6.98], [-8.94, -1.81, 8.2], [-0.0, 0.92, 8.22], [-10.21, 3.61, 9.54], [-8.94, -0.9, 9.53], [-8.94, -1.81, 10.8], [-10.21, -2.71, 10.8], [0.0, 3.61, 12.07], [-8.94, -0.9, 12.07], [-8.94, -1.81, 13.35], [-10.21, -2.71, 13.35], [-10.21, -3.61, 14.62], [-8.94, -0.9, 14.62], [-8.94, -1.81, 15.9], [0.0, 0.9, 15.9], [-0.01, 7.21, 17.14], [-8.94, -0.9, 17.18], [-8.94, -1.81, 18.46], [-0.01, 0.93, 18.49], [-10.2, 3.44, 19.51], [-8.95, -0.85, 19.73], [-0.0, 7.03, 7.2], [-8.94, 2.76, 6.98], [-8.94, 1.8, 8.2], [-0.0, 4.53, 8.22], [-10.21, -0.0, 9.54], [-8.94, 2.71, 9.53], [-8.94, 1.81, 10.8], [-10.21, 0.9, 10.8], [0.0, 7.22, 12.07], [-8.94, 2.71, 12.07], [-8.94, 1.81, 13.35], [-10.21, 0.9, 13.35], [-10.21, -0.0, 14.62], [-8.94, 2.71, 14.62], [-8.94, 1.81, 15.9], [0.0, 4.51, 15.9], [-0.0, 3.61, 17.14], [-8.94, 2.71, 17.18], [-8.93, 1.81, 18.48], [-10.21, 0.94, 18.48], [-0.01, 3.47, 19.51], [-8.93, 2.78, 19.71], [-7.65, 4.5, 49.02], [-5.61, -1.51, 48.65], [-5.61, 3.31, 46.52], [-7.65, -2.69, 44.53], [-5.61, -1.48, 43.79], [-7.65, 4.51, 41.92], [-5.61, -1.49, 41.18], [-5.61, 3.32, 39.19], [-7.65, -2.69, 37.2], [-5.61, -1.48, 36.46], [-7.65, 4.51, 34.59], [-5.61, -1.49, 33.85], [-5.61, 3.32, 31.86], [-7.65, -2.69, 29.86], [-5.61, -1.48, 29.12], [-7.65, 4.51, 27.26], [-5.61, -1.49, 26.55], [-5.58, 3.33, 24.48], [-7.66, 4.51, 22.59], [-5.69, -1.47, 21.88], [-1.53, 0.89, 49.02], [-9.7, -1.51, 48.65], [-9.7, 3.31, 46.52], [-1.53, 0.92, 44.53], [-9.7, -1.48, 43.79], [-1.53, 0.9, 41.92], [-9.7, -1.49, 41.18], [-9.7, 3.32, 39.19], [-1.53, 0.92, 37.2], [-9.7, -1.48, 36.46], [-1.53, 0.9, 34.59], [-9.7, -1.49, 33.85], [-9.7, 3.32, 31.86], [-1.53, 0.92, 29.86], [-9.7, -1.48, 29.12], [-1.53, 0.9, 27.26], [-9.7, -1.49, 26.55], [-9.73, 3.33, 24.48], [-1.53, 0.95, 22.48], [-9.62, -1.47, 21.89], [-9.7, 0.89, 49.02], [-7.66, 2.1, 48.65], [-7.65, -0.3, 46.52], [-9.7, 0.92, 44.53], [-7.65, 2.13, 43.79], [-9.7, 0.9, 41.92], [-7.65, 2.12, 41.18], [-7.65, -0.29, 39.19], [-9.7, 0.92, 37.2], [-7.65, 2.13, 36.46], [-9.7, 0.9, 34.59], [-7.65, 2.12, 33.85], [-7.65, -0.29, 31.86], [-9.7, 0.92, 29.86], [-7.65, 2.13, 29.12], [-9.7, 0.9, 27.26], [-7.65, 2.12, 26.55], [-7.66, -0.28, 24.5], [-9.71, 0.92, 22.54], [-7.66, 2.13, 21.98], [-5.61, 0.89, 49.02], [-3.57, 2.1, 48.65], [-3.57, -0.3, 46.52], [-5.61, 0.92, 44.53], [-3.57, 2.13, 43.79], [-5.61, 0.9, 41.92], [-3.57, 2.12, 41.18], [-3.57, -0.29, 39.19], [-5.61, 0.92, 37.2], [-3.57, 2.13, 36.46], [-5.61, 0.9, 34.59], [-3.57, 2.12, 33.85], [-3.57, -0.29, 31.86], [-5.61, 0.92, 29.86], [-3.57, 2.13, 29.12], [-5.61, 0.9, 27.26], [-3.57, 2.12, 26.55], [-3.56, -0.28, 24.45], [-5.61, 0.92, 22.54], [-3.61, 2.15, 21.83], [-3.57, 4.5, 49.02], [-1.53, 5.71, 48.65], [-1.53, 3.31, 46.52], [-3.57, 4.53, 44.53], [-1.53, 5.74, 43.79], [-3.57, 4.51, 41.92], [-1.53, 5.73, 41.18], [-1.53, 3.32, 39.19], [-3.57, 4.53, 37.2], [-1.53, 5.74, 36.46], [-3.57, 4.51, 34.59], [-1.53, 5.73, 33.85], [-1.53, 3.32, 31.86], [-3.57, 4.53, 29.86], [-1.53, 5.74, 29.12], [-3.57, 4.51, 27.26], [-1.53, 5.73, 26.55], [-1.55, 3.33, 24.45], [-3.57, 4.56, 22.48], [-1.49, 5.77, 21.83]], "relaxed_positions_A": [[-7.66, 3.42, 7.2], [-6.38, 2.76, 6.98], [-6.38, 1.8, 8.2], [-7.66, 0.92, 8.22], [-7.66, -0.0, 9.54], [-6.38, 2.71, 9.53], [-6.38, 1.81, 10.8], [-7.66, 0.9, 10.8], [-7.66, 3.61, 12.07], [-6.38, 2.71, 12.07], [-6.38, 1.81, 13.35], [-7.66, 0.9, 13.35], [-7.66, 0.0, 14.62], [-6.38, 2.71, 14.62], [-6.38, 1.81, 15.9], [-7.66, 0.9, 15.9], [-7.66, -0.01, 17.16], [-6.38, 2.71, 17.17], [-6.39, 1.81, 18.5], [-7.66, 0.91, 18.48], [-7.66, -0.19, 19.52], [-6.38, 2.74, 19.71], [-7.66, -0.19, 7.2], [-6.38, -0.85, 6.98], [-6.38, -1.81, 8.2], [-7.66, -2.69, 8.22], [-7.66, 3.61, 9.54], [-6.38, -0.9, 9.53], [-6.38, -1.81, 10.8], [-7.66, 4.51, 10.8], [-7.66, 0.0, 12.07], [-6.38, -0.9, 12.07], [-6.38, -1.81, 13.35], [-7.66, 4.51, 13.35], [-7.66, 3.61, 14.62], [-6.38, -0.9, 14.62], [-6.38, -1.81, 15.9], [-7.66, -2.71, 15.9], [-7.66, 3.61, 17.19], [-6.38, -0.91, 17.17], [-6.39, -1.83, 18.48], [-7.66, -2.69, 18.49], [-7.66, 3.54, 19.74], [-6.37, -0.86, 19.71], [-5.11, 3.42, 7.2], [-3.83, 2.76, 6.98], [-3.83, 1.8, 8.2], [-5.11, 0.92, 8.22], [-5.11, -0.0, 9.54], [-3.83, 2.71, 9.53], [-3.83, 1.81, 10.8], [-5.11, 0.9, 10.8], [-5.11, 3.61, 12.07], [-3.83, 2.71, 12.07], [-3.83, 1.81, 13.35], [-5.11, 0.9, 13.35], [-5.11, 0.0, 14.62], [-3.83, 2.71, 14.62], [-3.83, 1.81, 15.9], [-5.11, 0.9, 15.9], [-5.11, -0.01, 17.16], [-3.83, 2.7, 17.17], [-3.83, 1.78, 18.46], [-5.11, 0.92, 18.47], [-5.1, -0.12, 19.56], [-3.82, 2.72, 19.7], [-5.11, -0.19, 7.2], [-3.83, -0.85, 6.98], [-3.83, 5.41, 8.2], [-5.11, 4.53, 8.22], [-5.11, 3.61, 9.54], [-3.83, -0.9, 9.53], [-3.83, 5.42, 10.8], [-5.11, 4.51, 10.8], [-5.11, 0.0, 12.07], [-3.83, -0.9, 12.07], [-3.83, 5.42, 13.35], [-5.11, 4.51, 13.35], [-5.11, 3.61, 14.62], [-3.83, -0.9, 14.62], [-3.83, 5.42, 15.9], [-5.11, 4.51, 15.9], [-5.11, 3.6, 17.16], [-3.83, -0.91, 17.17], [-3.83, 5.42, 18.5], [-5.1, 4.52, 18.49], [-5.12, 3.41, 19.54], [-3.83, -0.82, 19.69], [-2.55, 3.42, 7.2], [-1.28, 2.76, 6.98], [-1.28, 1.8, 8.2], [-2.55, 0.92, 8.22], [-2.55, -0.0, 9.54], [-1.28, 2.71, 9.53], [-1.28, 1.81, 10.8], [-2.55, 0.9, 10.8], [-2.55, 3.61, 12.07], [-1.28, 2.71, 12.07], [-1.28, 1.81, 13.35], [-2.55, 0.9, 13.35], [-2.55, 0.0, 14.62], [-1.28, 2.71, 14.62], [-1.28, 1.81, 15.9], [-2.55, 0.9, 15.9], [-2.55, -0.01, 17.16], [-1.27, 2.7, 17.17], [-1.27, 1.8, 18.5], [-2.55, 0.92, 18.47], [-2.56, -0.15, 19.54], [-1.27, 2.79, 19.69], [-2.55, -0.19, 7.2], [-1.28, 6.38, 6.98], [-1.28, 5.41, 8.2], [-2.55, 4.53, 8.22], [-2.55, 3.61, 9.54], [-1.28, 6.32, 9.53], [-1.28, 5.42, 10.8], [-2.55, 4.51, 10.8], [-2.55, 0.0, 12.07], [-1.28, 6.32, 12.07], [-1.28, 5.42, 13.35], [-2.55, 4.51, 13.35], [-2.55, 3.61, 14.62], [-1.28, 6.32, 14.62], [-1.28, 5.42, 15.9], [-2.55, 4.51, 15.9], [-2.55, 3.6, 17.16], [-1.28, 6.31, 17.17], [-1.28, 5.39, 18.46], [-2.56, 4.53, 18.47], [-2.54, 3.46, 19.54], [-1.28, 6.33, 19.7], [-0.0, 3.42, 7.2], [-8.94, -0.85, 6.98], [-8.94, -1.81, 8.2], [-0.0, 0.92, 8.22], [-10.21, 3.61, 9.54], [-8.94, -0.9, 9.53], [-8.94, -1.81, 10.8], [-10.21, -2.71, 10.8], [0.0, 3.61, 12.07], [-8.94, -0.9, 12.07], [-8.94, -1.81, 13.35], [-10.21, -2.71, 13.35], [-10.21, -3.61, 14.62], [-8.94, -0.9, 14.62], [-8.94, -1.81, 15.9], [0.0, 0.9, 15.9], [0.0, 7.21, 17.16], [-8.94, -0.91, 17.17], [-8.93, -1.83, 18.49], [-0.0, 0.91, 18.49], [-10.2, 3.42, 19.54], [-8.95, -0.86, 19.71], [-0.0, 7.03, 7.2], [-8.94, 2.76, 6.98], [-8.94, 1.8, 8.2], [-0.0, 4.53, 8.22], [-10.21, -0.0, 9.54], [-8.94, 2.71, 9.53], [-8.94, 1.81, 10.8], [-10.21, 0.9, 10.8], [0.0, 7.22, 12.07], [-8.94, 2.71, 12.07], [-8.94, 1.81, 13.35], [-10.21, 0.9, 13.35], [-10.21, 0.0, 14.62], [-8.94, 2.71, 14.62], [-8.94, 1.81, 15.9], [0.0, 4.51, 15.9], [0.0, 3.6, 17.17], [-8.93, 2.7, 17.18], [-8.93, 1.81, 18.5], [-10.21, 0.92, 18.47], [-0.01, 3.49, 19.56], [-8.94, 2.74, 19.72], [-7.66, 4.32, 48.82], [-5.62, -1.68, 48.45], [-5.61, 3.14, 46.32], [-7.65, -2.87, 44.33], [-5.61, -1.66, 43.59], [-7.66, 4.34, 41.72], [-5.61, -1.67, 40.98], [-5.61, 3.14, 38.99], [-7.65, -2.87, 36.99], [-5.61, -1.66, 36.25], [-7.66, 4.34, 34.39], [-5.61, -1.67, 33.65], [-5.61, 3.14, 31.66], [-7.65, -2.87, 29.66], [-5.61, -1.66, 28.92], [-7.66, 4.34, 27.06], [-5.62, -1.67, 26.32], [-5.59, 3.17, 24.32], [-7.66, 4.31, 22.03], [-5.61, -1.62, 21.72], [-1.53, 0.71, 48.82], [-9.7, -1.68, 48.45], [-9.7, 3.14, 46.32], [-1.53, 0.74, 44.33], [-9.7, -1.66, 43.59], [-1.53, 0.73, 41.72], [-9.7, -1.67, 40.98], [-9.7, 3.14, 38.99], [-1.53, 0.74, 36.99], [-9.7, -1.66, 36.25], [-1.53, 0.73, 34.39], [-9.7, -1.67, 33.65], [-9.7, 3.14, 31.66], [-1.53, 0.74, 29.66], [-9.7, -1.66, 28.92], [-1.53, 0.73, 27.06], [-9.69, -1.67, 26.32], [-9.72, 3.17, 24.32], [-1.55, 0.8, 22.34], [-9.7, -1.62, 21.72], [-9.7, 0.71, 48.82], [-7.66, 1.93, 48.45], [-7.66, -0.47, 46.32], [-9.7, 0.74, 44.33], [-7.66, 1.95, 43.59], [-9.7, 0.73, 41.72], [-7.65, 1.94, 40.98], [-7.65, -0.47, 38.99], [-9.7, 0.74, 36.99], [-7.66, 1.95, 36.25], [-9.7, 0.73, 34.39], [-7.65, 1.94, 33.65], [-7.65, -0.47, 31.66], [-9.7, 0.74, 29.66], [-7.66, 1.95, 28.92], [-9.7, 0.73, 27.06], [-7.65, 1.94, 26.3], [-7.65, -0.47, 24.32], [-9.74, 0.75, 22.37], [-7.65, 1.87, 21.83], [-5.61, 0.71, 48.82], [-3.57, 1.93, 48.45], [-3.57, -0.47, 46.32], [-5.61, 0.74, 44.33], [-3.57, 1.95, 43.59], [-5.61, 0.73, 41.72], [-3.57, 1.94, 40.98], [-3.57, -0.47, 38.99], [-5.61, 0.74, 36.99], [-3.57, 1.95, 36.25], [-5.61, 0.73, 34.39], [-3.57, 1.94, 33.65], [-3.57, -0.47, 31.66], [-5.61, 0.74, 29.66], [-3.57, 1.95, 28.92], [-5.61, 0.73, 27.06], [-3.58, 1.95, 26.34], [-3.54, -0.45, 24.37], [-5.57, 0.75, 22.37], [-3.59, 2.01, 21.69], [-3.57, 4.32, 48.82], [-1.53, 5.54, 48.45], [-1.53, 3.14, 46.32], [-3.57, 4.35, 44.33], [-1.53, 5.56, 43.59], [-3.57, 4.34, 41.72], [-1.53, 5.55, 40.98], [-1.53, 3.14, 38.99], [-3.57, 4.35, 36.99], [-1.53, 5.56, 36.25], [-3.57, 4.34, 34.39], [-1.53, 5.55, 33.65], [-1.53, 3.14, 31.66], [-3.57, 4.35, 29.66], [-1.53, 5.56, 28.92], [-3.57, 4.34, 27.06], [-1.52, 5.56, 26.34], [-1.55, 3.16, 24.37], [-3.54, 4.41, 22.34], [-1.51, 5.62, 21.69]], "largest_force_eV_per_A": 0.152}, "run_times": ["structure search with the learned potential PET-MAD and D3 (276 atoms): 2,694 s on 16 vCPUs (AMD EPYC).", "r²SCAN+rVV10 potentials and edges of a bulk crystal in our DFT code, 2 runs (2 to 5 atoms): 5 s each on 16 vCPUs (AMD EPYC).", "HSE06 band edges of a bulk crystal in our DFT code, 2 runs (2 to 5 atoms): 6 to 7 s each on 16 vCPUs (AMD EPYC).", "r²SCAN+rVV10 relaxation of a slab in our DFT code, 4 runs (100 to 276 atoms): 134 to 3,821 s each on 16 vCPUs (AMD EPYC, Intel Xeon).", "r²SCAN+rVV10 single point of a slab in our DFT code, 3 runs (100 to 276 atoms): 37 to 641 s each on 16 vCPUs (AMD EPYC, Intel Xeon)."]}